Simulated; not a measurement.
{"property": "ideal tensile strength", "host": "Ti2AlC", "host_structure": "MAX-phase", "load": "tension along [1 0 -1 0]", "series": ["Ideal strengths of MAX-phase Ti2AlC", "The ideal strength of MAX-phase crystals in tension along [1 0 -1 0]"], "definition": "The crystal is stretched along [1 0 -1 0], which is z, with its atoms and the other five stresses relaxed. The x axis is along [-1 2 -1 0]. The ideal strength is the first peak of the true stress against the engineering strain, along a path that keeps the cell's periodicity and the symmetry that the load leaves. It is an upper bound for a crystal with no defects, and real ones usually fail far below it.", "method": "r²SCAN, PBEsol and RPBE each relaxed the crystal and followed its own path, in VASP 6.6.1 (a patched build), in a cell of 8 atoms with 1,024 k-points and Methfessel–Paxton smearing of 0.2 eV. All values are from plane waves to 600 eV and the PAW datasets Ti_sv_GW, Al and C_GW_new. Stresses were corrected for the basis's Pulay stress. An optimiser of ours relaxed whatever the load's symmetry leaves free, until what was left should change the stress by about 1% or 0.02 GPa, though a point, even the peak, can be some 6% high where the crystal is about to give way. The highest point was then nudged, within that symmetry, and relaxed again more tightly. A fall of under 2% or 0.12 GPa isn't counted as a peak. The peak is the highest calculated point, so its strain can be off by half a step, and its stress can be about 2% low. The runs had no spin, and at the highest stress a start from parallel moments found no lower state. r²SCAN's path was tested near its highest stress, and further back if it was unstable there. The test took the phonons by finite displacements (Phonopy), at the 4 wavevectors of a supercell of 32 atoms with 108 k-points, and long waves in every direction from the elastic constants under that stress. It misses instabilities at other wavevectors, and any that has healed by that strain. Wavevectors are in the conventional cell's reciprocal vectors. There is no spin–orbit coupling, zero-point motion or temperature.", "known_errors": "On the cases calculated so far, the main method missed its check against published measurements, most of them taken from abstracts or at second hand: the limit in tension should be at least the strength of the best whiskers, nanowires and sheets, and was 2.4 times that at the median of 31 axes. But it was over 10% below in 5, mostly fcc metals along [1 1 0], whose measurements are themselves doubtful. Over all, the order was right in 84% of the pairs whose measurements differ by over 30%. In a sample of cases, a finer k-mesh with less smearing moved most peaks by under 1%, but several metals' by up to 7%. Where a curve pauses, the mesh can also decide whether that pause counts as the first peak, and so change the value severalfold. Single points in a second code, our DFT code, on the same structures gave most peak stresses within 2%, and all over 1 GPa within 6%. A metal's first slope is less certain than its peak. ", "peak_stress_GPa": {"r2SCAN": 30.3, "PBEsol": 30.6, "RPBE": 26.7}, "agreement": "The methods span 3.9 GPa, or 13% of their mean size.", "strain_at_the_peak_percent": {"r2SCAN": 20.0, "PBEsol": 20.0, "RPBE": 20.0}, "how_the_path_ends": {"r2SCAN, PBEsol and RPBE": "The stress passes through a smooth peak."}, "earlier_instability": "In r²SCAN the path becomes unstable at about 14.2% strain and 27.9 GPa, which is 92% of its highest stress, by a soft phonon at q = (0.5, 0, 0). Beyond that the crystal would leave this path. It may fail there, or turn into a less symmetric form that carries more, which wasn't followed.", "peak_stress_over_modulus_under_this_load_r2SCAN": 0.1, "unstrained_crystal": {"space_group": "P6_3/mmc (194)", "conventional_cell_to_which_the_indices_refer": {"r2SCAN": {"a_ang": 3.055, "c_ang": 13.712, "gamma": 120.0}, "PBEsol": {"a_ang": 3.038, "c_ang": 13.639, "gamma": 120.0}, "RPBE": {"a_ang": 3.085, "c_ang": 13.837, "gamma": 120.0}}, "modulus_under_this_load_from_the_elastic_constants_r2SCAN_GPa": 303, "the_same_from_a_parabola_through_the_path's_first_three_points_r2SCAN_GPa": 302, "structure_r2SCAN": {"cell_ang": [[-1.527, 0.0, 2.645], [3.055, 0.0, 0.0], [0.0, 13.712, 0.0]], "atoms_ang": ["Ti 1.527 8.001 0.882", "Ti 0.000 1.145 1.764", "Ti 0.000 5.711 1.764", "Ti 1.527 12.567 0.882", "Al 1.527 3.428 0.882", "Al 0.000 10.284 1.764", "C 0.000 0.000 0.000", "C 0.000 6.856 0.000"]}}, "path_r2SCAN": {"columns": ["strain_percent", "stress_GPa", "energy_meV_per_atom", "volume_change_percent", "strain_along_x_percent", "strain_along_y_percent", "the_Ti–C_bond_that_stretches_most_ang"], "rows": ["0.0 | 0.0 | 0.0 | 0.0 | 0.0 | 0.0 | 2.103", "1.0 | 2.96 | 1.3 | 0.7 | -0.2 | -0.2 | 2.115", "2.5 | 7.15 | 7.9 | 1.6 | -0.4 | -0.4 | 2.134", "5.0 | 13.4 | 30.1 | 3.3 | -0.7 | -0.9 | 2.169", "7.5 | 18.7 | 64.3 | 5.0 | -1.0 | -1.3 | 2.208", "10.0 | 23.1 | 108.5 | 6.6 | -1.4 | -1.7 | 2.247", "12.5 | 26.4 | 160.4 | 8.2 | -1.6 | -2.2 | 2.295", "15.0 | 28.6 | 217.8 | 9.8 | -1.9 | -2.7 | 2.351", "17.5 | 30.0 | 278.3 | 11.2 | -2.2 | -3.2 | 2.403", "20.0 | 30.3 | 340.0 | 12.5 | -2.5 | -3.8 | 2.462", "22.5 | 29.8 | 400.8 | 13.8 | -2.8 | -4.5 | 2.523", "25.0 | 28.3 | 458.8 | 14.6 | -2.8 | -5.7 | 2.586"]}, "tests_of_stability_r2SCAN": {"columns": ["strain_percent", "lowest_phonon", "stiffness_of_the_softest_long_wave_GPa"], "rows": ["10.0 | 2.77 THz at Γ | 80.7", "12.5 | 2.16 THz at q = (0.5, 0, 0) | 64.0", "15.0 | 1.47i THz at q = (0.5, 0, 0) | 43.9", "17.5 | 2.17i THz at q = (0.5, 0, 0) | 22.2"]}, "path_PBEsol_strain_percent_and_stress_GPa": "0.0 0.01; 1.0 2.89; 2.5 7.0; 5.0 13.2; 7.5 18.5; 10.0 22.9; 12.5 26.3; 15.0 28.8; 17.5 30.1; 20.0 30.6; 22.5 30.3; 25.0 28.9", "path_RPBE_strain_percent_and_stress_GPa": "0.0 0.0; 1.0 2.66; 2.5 6.4; 5.0 12.0; 7.5 16.7; 10.0 20.6; 12.5 23.6; 15.0 25.4; 17.5 26.4; 20.0 26.7; 22.5 26.3; 25.0 25.0", "at_the_highest_stress_r2SCAN": {"space_group": "Cmcm (63)", "stresses_xx_yy_zz_yz_xz_xy_GPa_tension_positive": [-0.02, -0.01, 30.3, 0.0, 0.0, 0.0], "bonds_in_the_cell_with_their_lengths_unstrained_and_here_ang": ["4 Ti–C: 2.10 to 2.46", "4 Al–Al: 3.05 to 3.51", "4 Ti–Al: 2.88 to 2.95", "8 Ti–Al: 2.88 to 2.92", "8 Ti–C: 2.10 to 2.09", "2 Al–Al: 3.05 to 2.98"], "structure": {"cell_ang": [[-1.489, 0.0, 3.174], [2.978, 0.0, 0.0], [0.0, 13.185, 0.0]], "atoms_ang": ["Ti 1.489 7.691 0.971", "Ti 0.000 1.098 2.203", "Ti 0.000 5.494 2.203", "Ti 1.489 12.087 0.971", "Al 1.489 3.296 0.989", "Al 0.000 9.889 2.185", "C 0.000 0.000 0.000", "C 0.000 6.593 0.000"]}}, "run_times": ["r²SCAN relaxation of the crystal, in VASP (8 atoms): 988 s on 32 vCPUs (AMD EPYC).", "r²SCAN relaxations along the path, in VASP, 2 runs (8 atoms): 887 to 1,211 s each on 32 vCPUs (AMD EPYC).", "r²SCAN single point at the peak, and a trial of moments, in VASP (8 atoms): 495 s on 32 vCPUs (Intel Xeon).", "r²SCAN phonons and stiffness of the unstrained crystal, in VASP (32 atoms): 6,806 s on 32 vCPUs (AMD EPYC).", "r²SCAN phonons and stiffness of the strained crystal, in VASP, 4 runs (32 atoms): 7,637 to 11,825 s each on 32 vCPUs (Intel Xeon).", "PBEsol relaxation of the crystal, in VASP (8 atoms): 136 s on 32 vCPUs (AMD EPYC).", "PBEsol relaxations along the path, in VASP (8 atoms): 1,030 s on 32 vCPUs (AMD EPYC).", "RPBE relaxation of the crystal, in VASP (8 atoms): 148 s on 32 vCPUs (Intel Xeon).", "RPBE relaxations along the path, in VASP (8 atoms): 1,167 s on 32 vCPUs (Intel Xeon)."]}